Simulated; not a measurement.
{"series": "Thermal ALD from TiCpCl3 and Si3H8", "what_changes": "the film or its face", "about": "These values are gathered from the members' own records, and the series may have further members that aren't given here. A pair of members is compared in the methods that have both. The methods disagree on it if two put it in opposite orders, each by more than any stated margin, and it's otherwise too close to tell if one is within that margin. Signs are counted likewise. A percentage is null where the mean size is within the margin. Agreement between methods doesn't show that they're right.", "quantities": [{"quantity": "the lowest temperature at which one dose of the precursor by itself leaves a C atom a nm² in broken ligands, in K", "methods_and_checks": ["Our own mean-field simulations of thermal ALD on one face of the film, every 25 °C from 50 to 650 °C, with rate constants from plane-wave DFT: rev-vdW-DF2's structures and vibrations, and each functional's single points. Doses are 10 Pa of the precursor for 2 s and 100 Pa of each co-reactant for 10 s. optB88-vdW is close kin to rev-vdW-DF2, and RPBE has no dispersion, which can give a molecule a false barrier to landing. The model has only the film's own surface and buries free carbon only where a quantity says so, so it can miss the decomposition that ends a real window. It assumes that by-products never return, so that an uphill cycle can run, that a dose of Si or B limits itself, and that just one layer of a compound film can react in a cycle, and mixes freely. It also assumes that H and a co-reactant's own species don't crowd the precursor's, though in DFT's layers they do. Many windows rest on that, so a note gives rev-vdW-DF2's value with shared crowding where it differs. Each cycle has its own list of steps, whose choice can change a carbon-bearing precursor's growth hundreds of times, and decide whether there is any. A full layer can jam, since a step's products need their whole size in it, which can give a false lack of growth. Growth can be very sensitive to those sizes: making one residue 7% smaller cut one cycle's a hundredfold, and giving fragments that differ only in H their own sizes, in place of one, moved some onsets by over 200 K, in several functionals alike. Growth counts as the film's where it's near its composition, the precursor doesn't go on depositing with its residues, and no one foreign solid stays favoured, with over one atom a nm² of its foreign elements on the face, through all the doses (in unlimited growth, the precursor's) of the last cycle, or of most of the last ones where they swing. One usually is after some dose, so a real film may be impure. Growth doesn't count as self-limited where a longer dose of the precursor, or of a co-reactant with Al or Zn, was found to raise the deposit steeply, to several layers. All four functionals put every checked deposition from a halide, a carbonyl or RuO4 too far uphill, by about half of its enthalpy's mean size, so a lack of growth, or etching, may be false even where they agree. This model missed our pass mark against published processes (70% of each outcome right, and temperatures within 50 K, better than guessing their median and 75% in order). So did an earlier version, whose cases guided its changes. It ran at its own doses, on flat faces, and is fitted to no case, but wasn't built blind to any. Growth counted, self-limited or not, at any temperature that the paper tried, unless one foreign solid stayed favoured. The figures are rev-vdW-DF2's. Its new cases are too few for a pass. Of 6 processes that grew the metal, it grew it in 3, but all of those are just old cases with one more dose. In 6 that grew an oxide or a nitride, it grew no metal, but nothing else either. For 7 precursors, its temperatures of decomposition were a mean 219 K from the published ones (42% of the absolute temperature; +162 K with its sign), or 120 K (23%; +40 K) if their carbon can become graphite, against 85 K for guessing their median. Many of the published ones are only upper bounds, and one is disputed. On the old cases, which are no test of the changes, it grew the metal in 19 of the 24 that did (RPBE in 4, and rev-vdW-DF2 in 2 if every adsorbate crowds every other), and wrongly in 3 of the 11 that didn't. It was off by 78 K (16%; +58 K) in 18 lowest reported temperatures of growth, against 47 K for guessing, and by 267 K (50%; +255 K) in 8 of decomposition, or 126 K (24%; +37 K) with graphite, against 86 K. Temperatures outside 50 to 650 °C count as those ends, and without graphite 9 of the 15 precursors didn't decompose below 650 °C. Most of the processes that grew the metal burn the ligands of Ru, Rh or Ir, and none confirms the model's growth from a chloride, or of a silicide or an aluminide. The model also missed our pass mark on published processes for Co, Cu, Ni, Pt, W and four nitrides, with no silicide or aluminide among them. They were listed beforehand, but the model was then changed after runs on closely related cycles, and a few weren't calculated. In rev-vdW-DF2 it grew the metal in 13 of 15 that did (7 if every adsorbate crowds every other, and 4 in RPBE), though two of those were only a Cu precursor's own decomposition. The count stayed at 13 until more of nitrogen's steps were added, which made it 14, but that came after these results had been seen, so the gain is no test. It grew the metal in just 2 of 12 more that had been set aside as poorer tests. It grew a conducting nitride in 2 of 10 that did, and only from 450 °C. Of 28 that gave an oxide, another nitride or nothing, it wrongly grew the conductor in 11 (4 with that crowding), and nothing in 14. With O₂ or O₃ as the only co-reactant, all 12 processes of Co, Cu, Ni and W really gave oxides, but it gave the metal in 7. It was off by a mean 122 K (23% of the absolute temperature; +89 K with its sign) in 11 lowest reported temperatures of growth, most of all on the nitrides, against 79 K for guessing their median. In 11 temperatures of decomposition, many only bounds and none on Cu or Ni, it was off by 264 K (51%; +264 K), or 135 K (26%; +84 K) with graphite, against 66 K. Those figures count as 650 °C the 2 that didn't grow below that, and the 7 that didn't decompose (1 with graphite)."], "members": [{"member": "C49-TiSi₂(021)", "note": "None up to 923 K in RPBE. With shared crowding, 798 K. The precursor's carbon has no sink in the model's main runs, so any that stays shuts the face, and limits the growth by assumption. A lack of deposition by the precursor alone, or a window's upper end, is therefore no sign that it's stable. In the other limit, if its carbon can also become graphite with no barrier, which may be too easy, the precursor alone first goes on depositing at 475 °C in rev-vdW-DF2. Only bare C atoms and chains become graphite, so any other fragments can jam the face, and delay that by over 100 K.", "rev-vdW-DF2": 598.0, "r²SCAN+rVV10": 598.0, "optB88-vdW": 573.0}, {"member": "C54-TiSi₂(111)", "note": "None up to 923 K in RPBE. The precursor's carbon has no sink in the model's main runs, so any that stays shuts the face, and limits the growth by assumption. A lack of deposition by the precursor alone, or a window's upper end, is therefore no sign that it's stable. In the other limit, if its carbon can also become graphite with no barrier, which may be too easy, the precursor alone first goes on depositing at 475 °C in rev-vdW-DF2. Only bare C atoms and chains become graphite, so any other fragments can jam the face, and delay that by over 100 K.", "rev-vdW-DF2": 623.0, "r²SCAN+rVV10": 648.0}, {"member": "C54-TiSi₂(131)", "note": "With shared crowding, 573 K. The precursor's carbon has no sink in the model's main runs, so any that stays shuts the face, and limits the growth by assumption. A lack of deposition by the precursor alone, or a window's upper end, is therefore no sign that it's stable. In the other limit, if its carbon can also become graphite with no barrier, which may be too easy, the precursor alone first goes on depositing at 425 °C in rev-vdW-DF2. Only bare C atoms and chains become graphite, so any other fragments can jam the face, and delay that by over 100 K.", "rev-vdW-DF2": 423.0, "optB88-vdW": 423.0, "RPBE": 573.0}, {"member": "TiSi(210)", "note": "With shared crowding, 448 K. The precursor's carbon has no sink in the model's main runs, so any that stays shuts the face, and limits the growth by assumption. A lack of deposition by the precursor alone, or a window's upper end, is therefore no sign that it's stable. In the other limit, if its carbon can also become graphite with no barrier, which may be too easy, the precursor alone first goes on depositing at 350 °C in rev-vdW-DF2. Only bare C atoms and chains become graphite, so any other fragments can jam the face, and delay that by over 100 K.", "r²SCAN+rVV10": 448.0, "RPBE": 748.0}, {"member": "Ti₅Si₃(0001)", "note": "Perhaps lower in rev-vdW-DF2, r²SCAN+rVV10, optB88-vdW and RPBE. The precursor's carbon has no sink in the model's main runs, so any that stays shuts the face, and limits the growth by assumption. A lack of deposition by the precursor alone, or a window's upper end, is therefore no sign that it's stable. In the other limit, if its carbon can also become graphite with no barrier, which may be too easy, the precursor alone still stops up to 650 °C in rev-vdW-DF2. Other residues, or fragments that don't reach bare C, can still shut the face, so that is no sign of stability either.", "rev-vdW-DF2": 323.0, "r²SCAN+rVV10": 323.0, "optB88-vdW": 323.0, "RPBE": 323.0}]}, {"quantity": "the lowest temperature at which the precursor by itself goes on depositing if its carbon can also become graphite with no barrier, in K", "methods_and_checks": ["Our own mean-field simulations of thermal ALD on one face of the film, every 25 °C from 50 to 650 °C, with rate constants from plane-wave DFT: rev-vdW-DF2's structures and vibrations, and each functional's single points. Doses are 10 Pa of the precursor for 2 s and 100 Pa of each co-reactant for 10 s. optB88-vdW is close kin to rev-vdW-DF2, and RPBE has no dispersion, which can give a molecule a false barrier to landing. The model has only the film's own surface and buries free carbon only where a quantity says so, so it can miss the decomposition that ends a real window. It assumes that by-products never return, so that an uphill cycle can run, that a dose of Si or B limits itself, and that just one layer of a compound film can react in a cycle, and mixes freely. It also assumes that H and a co-reactant's own species don't crowd the precursor's, though in DFT's layers they do. Many windows rest on that, so a note gives rev-vdW-DF2's value with shared crowding where it differs. Each cycle has its own list of steps, whose choice can change a carbon-bearing precursor's growth hundreds of times, and decide whether there is any. A full layer can jam, since a step's products need their whole size in it, which can give a false lack of growth. Growth can be very sensitive to those sizes: making one residue 7% smaller cut one cycle's a hundredfold, and giving fragments that differ only in H their own sizes, in place of one, moved some onsets by over 200 K, in several functionals alike. Growth counts as the film's where it's near its composition, the precursor doesn't go on depositing with its residues, and no one foreign solid stays favoured, with over one atom a nm² of its foreign elements on the face, through all the doses (in unlimited growth, the precursor's) of the last cycle, or of most of the last ones where they swing. One usually is after some dose, so a real film may be impure. Growth doesn't count as self-limited where a longer dose of the precursor, or of a co-reactant with Al or Zn, was found to raise the deposit steeply, to several layers. All four functionals put every checked deposition from a halide, a carbonyl or RuO4 too far uphill, by about half of its enthalpy's mean size, so a lack of growth, or etching, may be false even where they agree. This model missed our pass mark against published processes (70% of each outcome right, and temperatures within 50 K, better than guessing their median and 75% in order). So did an earlier version, whose cases guided its changes. It ran at its own doses, on flat faces, and is fitted to no case, but wasn't built blind to any. Growth counted, self-limited or not, at any temperature that the paper tried, unless one foreign solid stayed favoured. The figures are rev-vdW-DF2's. Its new cases are too few for a pass. Of 6 processes that grew the metal, it grew it in 3, but all of those are just old cases with one more dose. In 6 that grew an oxide or a nitride, it grew no metal, but nothing else either. For 7 precursors, its temperatures of decomposition were a mean 219 K from the published ones (42% of the absolute temperature; +162 K with its sign), or 120 K (23%; +40 K) if their carbon can become graphite, against 85 K for guessing their median. Many of the published ones are only upper bounds, and one is disputed. On the old cases, which are no test of the changes, it grew the metal in 19 of the 24 that did (RPBE in 4, and rev-vdW-DF2 in 2 if every adsorbate crowds every other), and wrongly in 3 of the 11 that didn't. It was off by 78 K (16%; +58 K) in 18 lowest reported temperatures of growth, against 47 K for guessing, and by 267 K (50%; +255 K) in 8 of decomposition, or 126 K (24%; +37 K) with graphite, against 86 K. Temperatures outside 50 to 650 °C count as those ends, and without graphite 9 of the 15 precursors didn't decompose below 650 °C. Most of the processes that grew the metal burn the ligands of Ru, Rh or Ir, and none confirms the model's growth from a chloride, or of a silicide or an aluminide. The model also missed our pass mark on published processes for Co, Cu, Ni, Pt, W and four nitrides, with no silicide or aluminide among them. They were listed beforehand, but the model was then changed after runs on closely related cycles, and a few weren't calculated. In rev-vdW-DF2 it grew the metal in 13 of 15 that did (7 if every adsorbate crowds every other, and 4 in RPBE), though two of those were only a Cu precursor's own decomposition. The count stayed at 13 until more of nitrogen's steps were added, which made it 14, but that came after these results had been seen, so the gain is no test. It grew the metal in just 2 of 12 more that had been set aside as poorer tests. It grew a conducting nitride in 2 of 10 that did, and only from 450 °C. Of 28 that gave an oxide, another nitride or nothing, it wrongly grew the conductor in 11 (4 with that crowding), and nothing in 14. With O₂ or O₃ as the only co-reactant, all 12 processes of Co, Cu, Ni and W really gave oxides, but it gave the metal in 7. It was off by a mean 122 K (23% of the absolute temperature; +89 K with its sign) in 11 lowest reported temperatures of growth, most of all on the nitrides, against 79 K for guessing their median. In 11 temperatures of decomposition, many only bounds and none on Cu or Ni, it was off by 264 K (51%; +264 K), or 135 K (26%; +84 K) with graphite, against 66 K. Those figures count as 650 °C the 2 that didn't grow below that, and the 7 that didn't decompose (1 with graphite)."], "members": [{"member": "C49-TiSi₂(021)", "note": "No temperature can be given in RPBE. The precursor's carbon has no sink in the model's main runs, so any that stays shuts the face, and limits the growth by assumption. A lack of deposition by the precursor alone, or a window's upper end, is therefore no sign that it's stable. In the other limit, if its carbon can also become graphite with no barrier, which may be too easy, the precursor alone first goes on depositing at 475 °C in rev-vdW-DF2. Only bare C atoms and chains become graphite, so any other fragments can jam the face, and delay that by over 100 K.", "rev-vdW-DF2": 748.0, "r²SCAN+rVV10": 623.0, "optB88-vdW": 573.0}, {"member": "C54-TiSi₂(111)", "note": "No temperature can be given in RPBE. With shared crowding, 923 K. The precursor's carbon has no sink in the model's main runs, so any that stays shuts the face, and limits the growth by assumption. A lack of deposition by the precursor alone, or a window's upper end, is therefore no sign that it's stable. In the other limit, if its carbon can also become graphite with no barrier, which may be too easy, the precursor alone first goes on depositing at 475 °C in rev-vdW-DF2. Only bare C atoms and chains become graphite, so any other fragments can jam the face, and delay that by over 100 K.", "rev-vdW-DF2": 748.0, "r²SCAN+rVV10": 773.0, "optB88-vdW": 723.0}, {"member": "C54-TiSi₂(131)", "note": "The precursor's carbon has no sink in the model's main runs, so any that stays shuts the face, and limits the growth by assumption. A lack of deposition by the precursor alone, or a window's upper end, is therefore no sign that it's stable. In the other limit, if its carbon can also become graphite with no barrier, which may be too easy, the precursor alone first goes on depositing at 425 °C in rev-vdW-DF2. Only bare C atoms and chains become graphite, so any other fragments can jam the face, and delay that by over 100 K.", "rev-vdW-DF2": 698.0, "r²SCAN+rVV10": 748.0, "optB88-vdW": 698.0, "RPBE": 748.0}, {"member": "TiSi(210)", "note": "The precursor's carbon has no sink in the model's main runs, so any that stays shuts the face, and limits the growth by assumption. A lack of deposition by the precursor alone, or a window's upper end, is therefore no sign that it's stable. In the other limit, if its carbon can also become graphite with no barrier, which may be too easy, the precursor alone first goes on depositing at 350 °C in rev-vdW-DF2. Only bare C atoms and chains become graphite, so any other fragments can jam the face, and delay that by over 100 K.", "rev-vdW-DF2": 623.0, "r²SCAN+rVV10": 648.0, "optB88-vdW": 623.0, "RPBE": 773.0}, {"member": "Ti₅Si₃(0001)", "note": "No temperature can be given in rev-vdW-DF2, r²SCAN+rVV10, optB88-vdW and RPBE. The precursor's carbon has no sink in the model's main runs, so any that stays shuts the face, and limits the growth by assumption. A lack of deposition by the precursor alone, or a window's upper end, is therefore no sign that it's stable. In the other limit, if its carbon can also become graphite with no barrier, which may be too easy, the precursor alone still stops up to 650 °C in rev-vdW-DF2. Other residues, or fragments that don't reach bare C, can still shut the face, so that is no sign of stability either."}], "agreement": {"margin": 25.0, "all methods but RPBE": {"on_each_member's_sign": {"agree": 4, "disagree": 0}, "on_each_pair's_order": {"agree": 2, "disagree": 2, "too_close_to_tell": 2}}, "all methods": {"on_each_member's_sign": {"agree": 4, "disagree": 0}, "on_each_pair's_order": {"agree": 1, "disagree": 2, "too_close_to_tell": 3}}, "r²SCAN+rVV10 against rev-vdW-DF2": {"on_each_member's_sign": {"agree": 4, "disagree": 0}, "on_each_pair's_order": {"agree": 2, "disagree": 1, "too_close_to_tell": 3}, "mean_difference": -6.25, "mean_absolute_difference_as_percent_of_the_mean_size": 8.0, "mean_absolute_difference_in_changes_between_members_as_percent_of_their_mean_size": 123.5}, "optB88-vdW against rev-vdW-DF2": {"on_each_member's_sign": {"agree": 4, "disagree": 0}, "on_each_pair's_order": {"agree": 2, "disagree": 2, "too_close_to_tell": 2}, "mean_difference": -50.0, "mean_absolute_difference_as_percent_of_the_mean_size": 7.1, "mean_absolute_difference_in_changes_between_members_as_percent_of_their_mean_size": 129.4}, "RPBE against rev-vdW-DF2": {"on_each_member's_sign": {"agree": 2, "disagree": 0}, "on_each_pair's_order": {"agree": 0, "disagree": 0, "too_close_to_tell": 1}, "mean_difference": 100.0, "mean_absolute_difference_as_percent_of_the_mean_size": 15.1, "mean_absolute_difference_in_changes_between_members_as_percent_of_their_mean_size": 133.3}}}, {"quantity": "the width of the film's window of self-limited growth up to 400 °C, in K (25 for each temperature in it)", "methods_and_checks": ["Our own mean-field simulations of thermal ALD on one face of the film, every 25 °C from 50 to 650 °C, with rate constants from plane-wave DFT: rev-vdW-DF2's structures and vibrations, and each functional's single points. Doses are 10 Pa of the precursor for 2 s and 100 Pa of each co-reactant for 10 s. optB88-vdW is close kin to rev-vdW-DF2, and RPBE has no dispersion, which can give a molecule a false barrier to landing. The model has only the film's own surface and buries free carbon only where a quantity says so, so it can miss the decomposition that ends a real window. It assumes that by-products never return, so that an uphill cycle can run, that a dose of Si or B limits itself, and that just one layer of a compound film can react in a cycle, and mixes freely. It also assumes that H and a co-reactant's own species don't crowd the precursor's, though in DFT's layers they do. Many windows rest on that, so a note gives rev-vdW-DF2's value with shared crowding where it differs. Each cycle has its own list of steps, whose choice can change a carbon-bearing precursor's growth hundreds of times, and decide whether there is any. A full layer can jam, since a step's products need their whole size in it, which can give a false lack of growth. Growth can be very sensitive to those sizes: making one residue 7% smaller cut one cycle's a hundredfold, and giving fragments that differ only in H their own sizes, in place of one, moved some onsets by over 200 K, in several functionals alike. Growth counts as the film's where it's near its composition, the precursor doesn't go on depositing with its residues, and no one foreign solid stays favoured, with over one atom a nm² of its foreign elements on the face, through all the doses (in unlimited growth, the precursor's) of the last cycle, or of most of the last ones where they swing. One usually is after some dose, so a real film may be impure. Growth doesn't count as self-limited where a longer dose of the precursor, or of a co-reactant with Al or Zn, was found to raise the deposit steeply, to several layers. All four functionals put every checked deposition from a halide, a carbonyl or RuO4 too far uphill, by about half of its enthalpy's mean size, so a lack of growth, or etching, may be false even where they agree. This model missed our pass mark against published processes (70% of each outcome right, and temperatures within 50 K, better than guessing their median and 75% in order). So did an earlier version, whose cases guided its changes. It ran at its own doses, on flat faces, and is fitted to no case, but wasn't built blind to any. Growth counted, self-limited or not, at any temperature that the paper tried, unless one foreign solid stayed favoured. The figures are rev-vdW-DF2's. Its new cases are too few for a pass. Of 6 processes that grew the metal, it grew it in 3, but all of those are just old cases with one more dose. In 6 that grew an oxide or a nitride, it grew no metal, but nothing else either. For 7 precursors, its temperatures of decomposition were a mean 219 K from the published ones (42% of the absolute temperature; +162 K with its sign), or 120 K (23%; +40 K) if their carbon can become graphite, against 85 K for guessing their median. Many of the published ones are only upper bounds, and one is disputed. On the old cases, which are no test of the changes, it grew the metal in 19 of the 24 that did (RPBE in 4, and rev-vdW-DF2 in 2 if every adsorbate crowds every other), and wrongly in 3 of the 11 that didn't. It was off by 78 K (16%; +58 K) in 18 lowest reported temperatures of growth, against 47 K for guessing, and by 267 K (50%; +255 K) in 8 of decomposition, or 126 K (24%; +37 K) with graphite, against 86 K. Temperatures outside 50 to 650 °C count as those ends, and without graphite 9 of the 15 precursors didn't decompose below 650 °C. Most of the processes that grew the metal burn the ligands of Ru, Rh or Ir, and none confirms the model's growth from a chloride, or of a silicide or an aluminide. The model also missed our pass mark on published processes for Co, Cu, Ni, Pt, W and four nitrides, with no silicide or aluminide among them. They were listed beforehand, but the model was then changed after runs on closely related cycles, and a few weren't calculated. In rev-vdW-DF2 it grew the metal in 13 of 15 that did (7 if every adsorbate crowds every other, and 4 in RPBE), though two of those were only a Cu precursor's own decomposition. The count stayed at 13 until more of nitrogen's steps were added, which made it 14, but that came after these results had been seen, so the gain is no test. It grew the metal in just 2 of 12 more that had been set aside as poorer tests. It grew a conducting nitride in 2 of 10 that did, and only from 450 °C. Of 28 that gave an oxide, another nitride or nothing, it wrongly grew the conductor in 11 (4 with that crowding), and nothing in 14. With O₂ or O₃ as the only co-reactant, all 12 processes of Co, Cu, Ni and W really gave oxides, but it gave the metal in 7. It was off by a mean 122 K (23% of the absolute temperature; +89 K with its sign) in 11 lowest reported temperatures of growth, most of all on the nitrides, against 79 K for guessing their median. In 11 temperatures of decomposition, many only bounds and none on Cu or Ni, it was off by 264 K (51%; +264 K), or 135 K (26%; +84 K) with graphite, against 66 K. Those figures count as 650 °C the 2 that didn't grow below that, and the 7 that didn't decompose (1 with graphite)."], "members": [{"member": "C49-TiSi₂(021)", "note": "The precursor's carbon has no sink in the model's main runs, so any that stays shuts the face, and limits the growth by assumption. A lack of deposition by the precursor alone, or a window's upper end, is therefore no sign that it's stable. In the other limit, if its carbon can also become graphite with no barrier, which may be too easy, the precursor alone first goes on depositing at 475 °C in rev-vdW-DF2. Only bare C atoms and chains become graphite, so any other fragments can jam the face, and delay that by over 100 K.", "rev-vdW-DF2": 0.0, "r²SCAN+rVV10": 0.0, "optB88-vdW": 0.0, "RPBE": 0.0}, {"member": "C54-TiSi₂(111)", "note": "The precursor's carbon has no sink in the model's main runs, so any that stays shuts the face, and limits the growth by assumption. A lack of deposition by the precursor alone, or a window's upper end, is therefore no sign that it's stable. In the other limit, if its carbon can also become graphite with no barrier, which may be too easy, the precursor alone first goes on depositing at 475 °C in rev-vdW-DF2. Only bare C atoms and chains become graphite, so any other fragments can jam the face, and delay that by over 100 K. Near or below the simulated amounts of Si*, DFT's layers rebuild the face or react, so their saturation is unsure, and a real face may go on reacting.", "rev-vdW-DF2": 0.0, "r²SCAN+rVV10": 0.0, "optB88-vdW": 0.0, "RPBE": 0.0}, {"member": "C54-TiSi₂(131)", "note": "The precursor's carbon has no sink in the model's main runs, so any that stays shuts the face, and limits the growth by assumption. A lack of deposition by the precursor alone, or a window's upper end, is therefore no sign that it's stable. In the other limit, if its carbon can also become graphite with no barrier, which may be too easy, the precursor alone first goes on depositing at 425 °C in rev-vdW-DF2. Only bare C atoms and chains become graphite, so any other fragments can jam the face, and delay that by over 100 K. Near or below the simulated amounts of Si*, DFT's layers rebuild the face or react, so their saturation is unsure, and a real face may go on reacting.", "rev-vdW-DF2": 0.0, "r²SCAN+rVV10": 0.0, "optB88-vdW": 0.0, "RPBE": 0.0}, {"member": "TiSi(210)", "note": "The precursor's carbon has no sink in the model's main runs, so any that stays shuts the face, and limits the growth by assumption. A lack of deposition by the precursor alone, or a window's upper end, is therefore no sign that it's stable. In the other limit, if its carbon can also become graphite with no barrier, which may be too easy, the precursor alone first goes on depositing at 350 °C in rev-vdW-DF2. Only bare C atoms and chains become graphite, so any other fragments can jam the face, and delay that by over 100 K. ", "rev-vdW-DF2": 0.0, "r²SCAN+rVV10": 0.0, "optB88-vdW": 0.0, "RPBE": 0.0}, {"member": "Ti₅Si₃(0001)", "note": "The precursor's carbon has no sink in the model's main runs, so any that stays shuts the face, and limits the growth by assumption. A lack of deposition by the precursor alone, or a window's upper end, is therefore no sign that it's stable. In the other limit, if its carbon can also become graphite with no barrier, which may be too easy, the precursor alone still stops up to 650 °C in rev-vdW-DF2. Other residues, or fragments that don't reach bare C, can still shut the face, so that is no sign of stability either.", "rev-vdW-DF2": 0.0, "r²SCAN+rVV10": 0.0, "optB88-vdW": 0.0, "RPBE": 0.0}], "agreement": {"margin": 25.0, "all methods but RPBE": {"on_each_member's_sign": {"agree": 0, "disagree": 0, "too_close_to_tell": 5}, "on_each_pair's_order": {"agree": 0, "disagree": 0, "too_close_to_tell": 10}}, "all methods": {"on_each_member's_sign": {"agree": 0, "disagree": 0, "too_close_to_tell": 5}, "on_each_pair's_order": {"agree": 0, "disagree": 0, "too_close_to_tell": 10}}, "r²SCAN+rVV10 against rev-vdW-DF2": {"on_each_member's_sign": {"agree": 0, "disagree": 0, "too_close_to_tell": 5}, "on_each_pair's_order": {"agree": 0, "disagree": 0, "too_close_to_tell": 10}, "mean_difference": 0.0, "mean_absolute_difference_as_percent_of_the_mean_size": null, "mean_absolute_difference_in_changes_between_members_as_percent_of_their_mean_size": null}, "optB88-vdW against rev-vdW-DF2": {"on_each_member's_sign": {"agree": 0, "disagree": 0, "too_close_to_tell": 5}, "on_each_pair's_order": {"agree": 0, "disagree": 0, "too_close_to_tell": 10}, "mean_difference": 0.0, "mean_absolute_difference_as_percent_of_the_mean_size": null, "mean_absolute_difference_in_changes_between_members_as_percent_of_their_mean_size": null}, "RPBE against rev-vdW-DF2": {"on_each_member's_sign": {"agree": 0, "disagree": 0, "too_close_to_tell": 5}, "on_each_pair's_order": {"agree": 0, "disagree": 0, "too_close_to_tell": 10}, "mean_difference": 0.0, "mean_absolute_difference_as_percent_of_the_mean_size": null, "mean_absolute_difference_in_changes_between_members_as_percent_of_their_mean_size": null}}}]}